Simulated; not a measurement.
{"formula": "Ti6NbIr5", "space_group": "Immm", "property": "Bader charges", "method": {"name": "r²SCAN, with Bader's analysis of the density", "program": "our DFT code", "known_error": "In our tests on over 100 crystals, our DFT code's and VASP's mean charges of an element differed by 0.01 e in the median, and by about 0.3 e at most, in perchlorates, where our DFT code's match a calculation with all the electrons."}, "notes": ["Sites are numbered by element in the order of the structure's list, and are given only where an element's atoms differ by 0.05 e or more.", "A Bader charge is not an oxidation state: in a salt it's usually smaller, and in an alloy it also counts how the atoms share the space.", "Our own script averages the atoms' charges, and gives any maximum of the density on a bond between two like atoms of a non-metal or metalloid to those atoms.", "Electrons between the atoms, as in an electride, count as an atom's unless the density has a maximum there.", "The values leave out spin–orbit coupling."], "caution": "The crystal's structure or ground state is in some doubt; see the notes after the results.", "structure": {"cell": {"a": 4.321, "b": 6.446, "c": 12.98}, "sites": [["Ti", "4g", 0, 0.2472, 0], ["Ti", "8l", 0, 0.2524, 0.3331], ["Nb", "2b", 0, 0.5, 0.5], ["Ir", "2c", 0.5, 0.5, 0], ["Ir", "4i", 0, 0, 0.1728], ["Ir", "4j", 0.5, 0, 0.3364]], "relaxed_in": "r²SCAN", "starting_structure": "a guess, made by putting other elements into another crystal's structure, and relaxing or resizing it with learned potentials"}, "values": {"mean_charges_e": {"Ti": 1.45, "Nb": -0.12, "Ir": -1.72}, "charges_of_unlike_sites_e": {"Ti1": 1.4, "Ti2": 1.48, "Ir1": -1.8, "Ir2": -1.88, "Ir3": -1.52}, "mean_basin_volumes_Å3": {"Ti": 9.2, "Nb": 17.1, "Ir": 21.7}}, "ground_state": {"method": "r²SCAN", "program": "our DFT code", "energy_above_hull_meV_per_atom": 0, "magnetic_order": "none"}, "notes_on_the_results": {"notes": ["The remaining notes are on the crystal's structure and ground state.", "Learned potentials relaxed some other structures of this formula and put them higher, and DFT didn't calculate them, so one may still be lower."]}, "run_times": {"this_property": ["Our DFT code, r²SCAN single point with Bader charges (12 atoms, 480 k-points): 50 s on 4 vCPUs (AMD EPYC)."]}}